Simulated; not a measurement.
{"series": "Wet etching by HF with HCl, with 3 further water molecules: Si(OH)₃ bound to another Si through O", "what_changes": "the group that leaves", "about": "These values are gathered from the members' own records, and the series may have further members that aren't given here. A pair of members is compared in the methods that have both. The methods disagree on it if two put it in opposite orders, each by more than any stated margin, and it's otherwise too close to tell if one is within that margin. Signs are counted likewise. A percentage is null where the mean size is within the margin. Agreement between methods doesn't show that they're right.", "quantities": [{"quantity": "the free-energy barrier at 25 °C, in kJ/mol, as the largest rise from the separate reactants, their complex or an intermediate", "methods_and_checks": ["Each cluster is a free molecule, whose name gives the bond that breaks after a dash, or as atoms 1 and 2 of its SMILES, and one step's rate isn't a film's etch rate. The functionals' values are def2-TZVPD single points by PySCF 2.15.1, in SMD water unless another continuum is named, on B3LYP-D4's structures, which a learned potential proposed, and with B3LYP-D4's vibrations. Any CCSD(T) is Psi4 1.11's DLPNO, with MP2's correction to the basis limit and ωB97M-V's solvation. The separate reactants are the cluster alone, and the etchant with its waters, each at 1 mol/L but for water, which is pure. Every method's barrier is along the path whose top is the lowest found by ωB97M-V, though it may start from a minimum beside that path, and every method's highest free energy is on that same path, which needn't be the lowest by the other methods. These calculations missed their check against measurements. ωB97M-V's barriers are 13 kJ/mol (17%) off on average for molecules in water, and order 49 of 53 clearly different pairs rightly, but its differences are about as far off as the measured ones are large. Against films' etch rates it's 27 kJ/mol (30%) off for Si, Ge and their compounds, and 44 (54%) too low for metals' oxides. It orders only 24 of 35 clear pairs of films rightly, and wrongly makes nitride faster than silica in dilute HF, and Ge slower than Si in H₂O₂.", "The etchant's parts start together, and the cost of bringing them together from a dilute bath is left out."], "members": [{"member": "Si(OH)₃–OSiH₃", "note": "Associative. Its zero leaves out the coming together of Cl⁻, H₃O⁺ and HF from a dilute bath, whose free energy is +45 kJ/mol by ωB97M-V at 1 mol/L, from three waters round each.", "ωB97M-V": 57.0, "PBE0-D3(BJ)": 60.2, "r²SCAN-D4": 54.0, "LC-ωPBE-D3(BJ)": 61.8, "CCSD(T)": 61.8, "ωB97M-V in C-PCM": 63.8}, {"member": "Si(OH)₃–OSi(OH)₃", "note": "Associative. Its zero leaves out the coming together of Cl⁻, H₃O⁺ and HF from a dilute bath, whose free energy is +45 kJ/mol by ωB97M-V at 1 mol/L, from three waters round each.", "ωB97M-V": 48.8, "PBE0-D3(BJ)": 49.5, "r²SCAN-D4": 42.8, "LC-ωPBE-D3(BJ)": 53.5, "ωB97M-V in C-PCM": 51.2}], "agreement": {"margin": 4.0, "all methods": {"on_each_member's_sign": {"agree": 2, "disagree": 0}, "on_each_pair's_order": {"agree": 1, "disagree": 0}}, "PBE0-D3(BJ) against ωB97M-V": {"on_each_member's_sign": {"agree": 2, "disagree": 0}, "on_each_pair's_order": {"agree": 1, "disagree": 0}, "mean_difference": 1.95, "mean_absolute_difference_as_percent_of_the_mean_size": 3.7, "mean_absolute_difference_in_changes_between_members_as_percent_of_their_mean_size": 30.5}, "r²SCAN-D4 against ωB97M-V": {"on_each_member's_sign": {"agree": 2, "disagree": 0}, "on_each_pair's_order": {"agree": 1, "disagree": 0}, "mean_difference": -4.5, "mean_absolute_difference_as_percent_of_the_mean_size": 8.5, "mean_absolute_difference_in_changes_between_members_as_percent_of_their_mean_size": 36.6}, "LC-ωPBE-D3(BJ) against ωB97M-V": {"on_each_member's_sign": {"agree": 2, "disagree": 0}, "on_each_pair's_order": {"agree": 1, "disagree": 0}, "mean_difference": 4.75, "mean_absolute_difference_as_percent_of_the_mean_size": 9.0, "mean_absolute_difference_in_changes_between_members_as_percent_of_their_mean_size": 1.2}, "ωB97M-V in C-PCM against ωB97M-V": {"on_each_member's_sign": {"agree": 2, "disagree": 0}, "on_each_pair's_order": {"agree": 1, "disagree": 0}, "mean_difference": 4.6, "mean_absolute_difference_as_percent_of_the_mean_size": 8.7, "mean_absolute_difference_in_changes_between_members_as_percent_of_their_mean_size": 53.7}}}, {"quantity": "the path's highest free energy above the separate reactants at 25 °C, in kJ/mol", "methods_and_checks": ["Each cluster is a free molecule, whose name gives the bond that breaks after a dash, or as atoms 1 and 2 of its SMILES, and one step's rate isn't a film's etch rate. The functionals' values are def2-TZVPD single points by PySCF 2.15.1, in SMD water unless another continuum is named, on B3LYP-D4's structures, which a learned potential proposed, and with B3LYP-D4's vibrations. Any CCSD(T) is Psi4 1.11's DLPNO, with MP2's correction to the basis limit and ωB97M-V's solvation. The separate reactants are the cluster alone, and the etchant with its waters, each at 1 mol/L but for water, which is pure. Every method's barrier is along the path whose top is the lowest found by ωB97M-V, though it may start from a minimum beside that path, and every method's highest free energy is on that same path, which needn't be the lowest by the other methods. These calculations missed their check against measurements. ωB97M-V's barriers are 13 kJ/mol (17%) off on average for molecules in water, and order 49 of 53 clearly different pairs rightly, but its differences are about as far off as the measured ones are large. Against films' etch rates it's 27 kJ/mol (30%) off for Si, Ge and their compounds, and 44 (54%) too low for metals' oxides. It orders only 24 of 35 clear pairs of films rightly, and wrongly makes nitride faster than silica in dilute HF, and Ge slower than Si in H₂O₂.", "The etchant's parts start together, and the cost of bringing them together from a dilute bath is left out."], "members": [{"member": "Si(OH)₃–OSiH₃", "ωB97M-V": 57.0, "PBE0-D3(BJ)": 60.2, "r²SCAN-D4": 54.0, "LC-ωPBE-D3(BJ)": 61.8, "CCSD(T)": 61.8, "ωB97M-V in C-PCM": 63.8}, {"member": "Si(OH)₃–OSi(OH)₃", "ωB97M-V": 48.8, "PBE0-D3(BJ)": 49.5, "r²SCAN-D4": 42.8, "LC-ωPBE-D3(BJ)": 53.5, "ωB97M-V in C-PCM": 51.2}], "agreement": {"margin": 4.0, "all methods": {"on_each_member's_sign": {"agree": 2, "disagree": 0}, "on_each_pair's_order": {"agree": 1, "disagree": 0}}, "PBE0-D3(BJ) against ωB97M-V": {"on_each_member's_sign": {"agree": 2, "disagree": 0}, "on_each_pair's_order": {"agree": 1, "disagree": 0}, "mean_difference": 1.95, "mean_absolute_difference_as_percent_of_the_mean_size": 3.7, "mean_absolute_difference_in_changes_between_members_as_percent_of_their_mean_size": 30.5}, "r²SCAN-D4 against ωB97M-V": {"on_each_member's_sign": {"agree": 2, "disagree": 0}, "on_each_pair's_order": {"agree": 1, "disagree": 0}, "mean_difference": -4.5, "mean_absolute_difference_as_percent_of_the_mean_size": 8.5, "mean_absolute_difference_in_changes_between_members_as_percent_of_their_mean_size": 36.6}, "LC-ωPBE-D3(BJ) against ωB97M-V": {"on_each_member's_sign": {"agree": 2, "disagree": 0}, "on_each_pair's_order": {"agree": 1, "disagree": 0}, "mean_difference": 4.75, "mean_absolute_difference_as_percent_of_the_mean_size": 9.0, "mean_absolute_difference_in_changes_between_members_as_percent_of_their_mean_size": 1.2}, "ωB97M-V in C-PCM against ωB97M-V": {"on_each_member's_sign": {"agree": 2, "disagree": 0}, "on_each_pair's_order": {"agree": 1, "disagree": 0}, "mean_difference": 4.6, "mean_absolute_difference_as_percent_of_the_mean_size": 8.7, "mean_absolute_difference_in_changes_between_members_as_percent_of_their_mean_size": 53.7}}}]}